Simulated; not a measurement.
{"film": "amorphous In–Si oxide (In:Si = 5:1)", "defect": "an oxygen vacancy", "series": "Oxygen vacancies in amorphous In–Si oxide (In:Si = 5:1), from site to site", "method": "Plane-wave PAW DFT in our DFT code, at the one k-point (¼, ¼, ¼) and at the film's own fixed lattice. r²SCAN found the structures, with the middle of a smooth cutoff at 330 eV in the searches and then at 540 eV. HSE06, DD-PBE0 and HISS are single points at those structures, at 510 eV. DD-PBE0 has 1/ε∞ = 0.274 of exact exchange, by the film's calculated ε∞, and HISS is a double range-separated hybrid. An even number of electrons was relaxed without spin, and then tested for a lower magnetic state in r²SCAN, but in the hybrids only at saddles with a narrow gap. \"HSE06, relaxed\" is no single point, but has each structure converged again in HSE06. At each charge DFT relaxed starting structures about the site, and for a full shell that stayed there a learned potential proposed more. The lowest form at the site was taken, which needn't be the lowest in the cell. Where hops were searched, it then settled, step by step, into any lower minimum that it reaches with its electrons kept, either over less than 0.2 eV or, if that minimum is no hop away, by a way no higher than its lowest hop. Values are for the settled form unless they say otherwise. A vacancy lies at that O site of the perfect film which is left over when all O are matched to those by the least movement, so it can move while trapped electrons stay on some of the same metals. An ionised one often settles at another site, and its main level then includes that move. Annealing, which wasn't done, would let an ionised one find lower sites and the glass close up further about it, and so raise its levels. Where no other start held two electrons, some moved metals or an O by 1 to 3 Å to make room for them, and how fast such a form arises is unknown. A hop moves an O or H by over 1.5 Å to another site, or changes what an H is bonded to. It keeps any trapped electrons at every minimum and saddle on its way, and in r²SCAN has a barrier back of at least 0.15 eV. Its barrier is r²SCAN's highest saddle over the start, with no zero-point energy or correction for images. Where it has several, those within 0.1 eV of that one were tested too, and some lower ones, as where its prefactor is large. Its rate adds the waiting time over any of them that lengthens the wait by a quarter or more in some method. An untested one may still be the slowest. A rate is along that one way, and counts no time in any minimum but the start. A hop's end may fall further. A single hop may be undone, so these aren't the activation energies of diffusion. Climbing-image nudged elastic bands (NEBs) ran towards the likeliest neighbouring minima. A saddle was sought at each hump, and any that converged was relaxed down both sides, until saddles, or NEBs with no hump, joined the two ends, or a few rounds had run. The lowest hops found are given, with each sort of end in turn. Rates are from harmonic transition-state theory with quantum modes and no thermal expansion, times Skodje and Truhlar's tunnelling factor for a parabolic barrier. A prefactor is one saddle's rate divided by exp(−barrier/kT), so it includes the zero-point energy, which the barrier leaves out. Every method's rate has r²SCAN's prefactor, in which any other mode within 15 cm⁻¹ of zero counts as 15. The modes are the whole cell's, at the lower cutoff. Structures and charges are r²SCAN's. A metal counts as bonded to O and to H within 2.65 and 2.45 Å for In and 2.15 and 1.95 Å for Si. A bond to O is broken or made if it passes that by 0.15 Å on both sides. Coordinates are in Å from the O, the vacant site, the H or the middle of two H.", "film's_making": "The film is modelled by 6 cubic and periodic cells of 155 atoms, with no surface and no hydrogen of their own. They're fully oxidised (In at +3, Si at +4), so no cation dopes them, and they have no carriers. A learned potential cooled each from a melt, at 30 K/ps from 1,900 to 700 K, at no pressure. Its cations began mixed at random, and cells so small can't show whether they would separate. r²SCAN relaxed the cells to zero pressure, though a cube keeps a shear stress, mostly of 1 to 2 GPa, and aged them: it put a vacancy (neutral, and +2) or a proton at each O, or a hydride beside each metal atom, relaxed, undid that and relaxed again, and kept forms that were over 0.04 eV lower with no O–O or metal–metal bond. A wider search can still find lower ones. A sputtered or ALD film isn't made so, and its structure may differ.", "known_errors": "A random sample of defects was repeated, across some tens of amorphous oxides of In or Sn with various other cations. At the same structures, 55 r²SCAN barriers differed in VASP by 0.04 eV (root mean square; 5% of their mean). Against the RPA at the same structures, 227 barriers differed by 14% of their mean in r²SCAN, 8% in HSE06, 7% in DD-PBE0 and 18% in HISS (root mean squares). On average r²SCAN's were 7% lower, and HISS's 7% higher. The following tests are of the same methods in amorphous In–Ga–Zn oxides, and not in this film. At 34 sites r²SCAN's search was repeated with twice the effort and another seed. Of their 50 lowest barriers, 37 stayed within 0.05 eV. The rest moved by a median of 24%, and three several-fold, mostly as the defect began in another form. At the full cutoff and with opposite finite differences, 12 hops' r²SCAN prefactors moved by 0.08 of a decade (root mean square; 20%), but the harmonic approximation itself wasn't tested. Converged again in cells eight times as large, in r²SCAN at the lower cutoff, 61 barriers moved by 0.10 eV (root mean square; 12% of their mean), and most where the defect rearranges the film widely. Nine more had saddles whose filled level lay over r²SCAN's conduction edge or within 0.3 eV of it, and at least four of those ionised. Even with their electrons kept at the defect, the nine fell by 25% on average (17% in HSE06 at those structures), and two by over 75%. ", "lab_check": "Nothing that this method gives for defects in this film has been checked against measurements. Against six measured amorphous oxides with Sn or Mg, HSE06's gaps were on average 31% too narrow, and HISS's and DD-PBE0's 12 and 15% off (root mean squares). What follows is of the same method in oxides of In, Ga and Zn alone. We found no measured barrier or rate that is known to be this defect's, so these values are unchecked. Models of films' anneals and transistors' drift that were built on like calculations have missed their tests against measurements.", "cell": {"atoms": "In50 Si10 O95", "side_Å": 12.66, "film's_density_g/cm³": 6.14}, "site": "cell 4, site 80 (In2Si), an O that was chosen at random, apart from its cell's others", "charges": [{"charge": "+2", "start": {"vacant_O_site_in_the_perfect_film": {"its_metals_(and_how_many_O_each_has)": "Si at 1.64 Å (4 O), In at 2.18 Å (5 O), In at 2.50 Å (5 O)", "Bader_charge_e": -1.53, "electron's_potential_energy_over_the_mean_at_O_eV": 0.05}}, "search": "13 relaxations at neighbouring places, 30 NEBs and 39 saddles", "hops": [{"hop": "the vacancy moves", "saddles_on_the_way": 2, "film's_change": {"furthest_move": "O by 1.59 Å", "move_over_0.5_Å": "6 O, 2 Si and 2 In", "bonds_broken": "6 In–O and 1 Si–O", "bonds_made": "6 In–O and 1 Si–O"}, "saddle": {"its_unstable_mode_moves_most": "O", "moving_O's_metals": "Si at 1.56 Å (3 O), In at 2.10 Å (5 O)", "atoms_within_3.5_Å_of_the_moving_O_xyz": "O 0.00 0.00 0.00; Si 0.01 -0.68 -1.40; In -0.18 -0.30 2.07; O -0.44 -2.19 -1.48; O 1.14 2.44 -0.05; O 0.14 0.07 -2.77; O -0.41 1.77 2.50; In 2.87 1.35 -0.46; O 1.59 -2.88 0.11; O -2.64 -1.85 0.84; O 1.83 -0.51 2.86; O -0.32 -2.40 2.48", "imaginary_wavenumber_cm⁻¹": 85}, "end": {"metals_about_the_emptied_site": "In2Si"}, "end_over_the_start_eV": {"r²SCAN": -0.21, "HSE06": -0.23, "DD-PBE0": -0.24, "HISS": -0.29, "HSE06, relaxed": -0.23}, "barrier_eV": {"r²SCAN": 0.91, "HSE06": 0.88, "DD-PBE0": 0.86, "HISS": 0.75, "HSE06, relaxed": 0.88}, "barrier's_range_across_methods": {"eV": 0.16, "percent_of_their_mean": 19}, "zero-point_change_eV": 0.03, "rates": {"100 °C": {"prefactor_THz": 0.3, "log10_of_the_rate_per_second": {"r²SCAN": -0.8, "HSE06": -0.4, "DD-PBE0": -0.1, "HISS": 1.3, "HSE06, relaxed": -0.4}, "range_in_decades": 2.2}, "250 °C": {"prefactor_THz": 0.37, "log10_of_the_rate_per_second": {"r²SCAN": 2.8, "HSE06": 3.1, "DD-PBE0": 3.3, "HISS": 4.3, "HSE06, relaxed": 3.1}, "range_in_decades": 1.5}, "400 °C": {"prefactor_THz": 0.41, "log10_of_the_rate_per_second": {"r²SCAN": 4.8, "HSE06": 5.0, "DD-PBE0": 5.2, "HISS": 6.0, "HSE06, relaxed": 5.0}, "range_in_decades": 1.2}}}, {"hop": "the vacancy moves", "saddles_on_the_way": 1, "film's_change": {"furthest_move": "O by 1.61 Å", "move_over_0.5_Å": "6 O, 1 Si and 1 In", "bonds_broken": "3 In–O and 1 Si–O", "bonds_made": "3 In–O and 1 Si–O"}, "saddle": {"its_unstable_mode_moves_most": "Si", "moving_O's_metals": "Si at 1.68 Å (4 O), In at 2.21 Å (6 O), In at 2.64 Å (6 O)", "atoms_within_3.5_Å_of_the_moving_O_xyz": "O 0.00 0.00 0.00; Si -1.68 0.03 -0.07; In 0.79 1.87 0.88; Si 1.57 -0.74 -1.68; O -1.94 0.72 -1.52; In 1.64 -1.56 1.37; O -0.24 -2.32 1.32; O -2.31 -1.48 -0.12; O -2.41 0.75 1.19; O 0.98 0.38 -2.65; O 2.68 -0.82 -0.57; O 2.28 0.43 1.68; In -0.82 -2.83 -0.68; O 0.85 -2.11 -2.01; O 0.45 2.89 -1.18; O -0.91 3.06 1.25", "imaginary_wavenumber_cm⁻¹": 302}, "end": {"metals_about_the_emptied_site": "In2Si"}, "end_over_the_start_eV": {"r²SCAN": -1.29, "HSE06": -1.43, "DD-PBE0": -1.46, "HISS": -1.59, "HSE06, relaxed": -1.46}, "barrier_eV": {"r²SCAN": 1.0, "HSE06": 1.15, "DD-PBE0": 1.18, "HISS": 1.33, "HSE06, relaxed": 1.15}, "barrier's_range_across_methods": {"eV": 0.33, "percent_of_their_mean": 29}, "zero-point_change_eV": -0.08, "rates": {"100 °C": {"prefactor_THz": 73.0, "log10_of_the_rate_per_second": {"r²SCAN": 0.4, "HSE06": -1.7, "DD-PBE0": -2.1, "HISS": -4.1, "HSE06, relaxed": -1.6}, "range_in_decades": 4.5}, "250 °C": {"prefactor_THz": 54.0, "log10_of_the_rate_per_second": {"r²SCAN": 4.1, "HSE06": 2.6, "DD-PBE0": 2.4, "HISS": 0.9, "HSE06, relaxed": 2.7}, "range_in_decades": 3.2}, "400 °C": {"prefactor_THz": 47.0, "log10_of_the_rate_per_second": {"r²SCAN": 6.2, "HSE06": 5.1, "DD-PBE0": 4.8, "HISS": 3.7, "HSE06, relaxed": 5.1}, "range_in_decades": 2.5}}}, {"hop": "the vacancy moves", "saddles_on_the_way": 1, "film's_change": {"furthest_move": "O by 2.48 Å", "move_over_0.5_Å": "7 O, 2 Si and 1 In", "bonds_broken": "7 In–O and 1 Si–O", "bonds_made": "6 In–O and 1 Si–O"}, "saddle": {"its_unstable_mode_moves_most": "O", "moving_O's_metals": "In at 2.03 Å (6 O), In at 2.09 Å (5 O)", "atoms_within_3.5_Å_of_the_moving_O_xyz": "O 0.00 0.00 0.00; In 2.01 -0.31 0.06; In -0.09 1.60 -1.34; Si -0.70 -1.96 -0.96; O -1.88 -1.51 0.16; O 1.06 -2.21 -1.05; O 1.76 0.65 -2.04; O 1.61 0.41 2.26; O -0.91 -1.39 -2.45; In -0.30 1.99 2.25; In -1.20 -1.80 2.17; O -2.02 1.16 -2.02; O -1.39 0.24 2.78; O -0.47 3.07 0.40; O 3.14 1.44 0.25", "imaginary_wavenumber_cm⁻¹": 221}, "end": {"metals_about_the_emptied_site": "In3"}, "end_over_the_start_eV": {"r²SCAN": -1.36, "HSE06": -1.32, "DD-PBE0": -1.33, "HISS": -1.4, "HSE06, relaxed": -1.33}, "barrier_eV": {"r²SCAN": 1.17, "HSE06": 1.29, "DD-PBE0": 1.32, "HISS": 1.49, "HSE06, relaxed": 1.29}, "barrier's_range_across_methods": {"eV": 0.32, "percent_of_their_mean": 24}, "zero-point_change_eV": -0.07, "rates": {"100 °C": {"prefactor_THz": 44.0, "log10_of_the_rate_per_second": {"r²SCAN": -2.2, "HSE06": -3.7, "DD-PBE0": -4.2, "HISS": -6.5, "HSE06, relaxed": -3.7}, "range_in_decades": 4.3}, "250 °C": {"prefactor_THz": 31.0, "log10_of_the_rate_per_second": {"r²SCAN": 2.2, "HSE06": 1.1, "DD-PBE0": 0.8, "HISS": -0.9, "HSE06, relaxed": 1.1}, "range_in_decades": 3.1}, "400 °C": {"prefactor_THz": 26.0, "log10_of_the_rate_per_second": {"r²SCAN": 4.7, "HSE06": 3.8, "DD-PBE0": 3.5, "HISS": 2.3, "HSE06, relaxed": 3.8}, "range_in_decades": 2.4}}}]}, {"charge": "0", "start": {"vacant_O_site_in_the_perfect_film": {"its_metals_(and_how_many_O_each_has)": "Si at 1.64 Å (4 O), In at 2.18 Å (5 O), In at 2.50 Å (5 O)", "Bader_charge_e": -1.53, "electron's_potential_energy_over_the_mean_at_O_eV": 0.05}, "trapped_electrons": {"of_the_highest_filled_level": "Si with 3 O has 21% (and gains 0.85 e), In with 3 O has 18% (and gains 0.53 e)", "closest_of_those_metals": "Si–In at 2.71 Å, against 3.37 in the perfect film"}}, "search": "14 relaxations at neighbouring places, 19 NEBs and 25 saddles", "ionising": "It can give electrons to the conduction band. In r²SCAN the lowest such way found has its top 0.35 eV over the start. That is only an upper bound, and has no rate, since the band lies well over its true edge at this k-point.", "hops": [{"hop": "the vacancy moves", "saddles_on_the_way": 1, "film's_change": {"furthest_move": "O by 2.03 Å", "move_over_0.5_Å": "2 O, 1 Si and 2 In", "bonds_broken": "3 In–O", "bonds_made": "5 In–O"}, "saddle": {"its_unstable_mode_moves_most": "O", "moving_O's_metals": "Si at 1.58 Å (3 O), In at 2.17 Å (6 O)", "atoms_within_3.5_Å_of_the_moving_O_xyz": "O 0.00 0.00 0.00; Si 0.42 -0.95 1.20; In -0.74 0.74 -1.90; O -0.81 2.42 -0.37; O -0.04 -2.48 0.89; O 1.92 -0.84 1.78; O -2.68 0.38 -0.95; In -2.36 1.53 0.76; In 1.04 2.94 0.42; O 1.25 1.89 2.19; O -2.28 -2.19 -0.48; O 2.69 1.75 -0.29; O -0.83 -1.25 -2.95; O 1.09 0.81 -3.14; In 1.34 -1.29 -2.88", "imaginary_wavenumber_cm⁻¹": 80}, "end": {"trapped_electrons": {"of_the_highest_filled_level": "In with 4 O has 24% (and gains 0.76 e), Si with 3 O has 13% (and gains 0.54 e)", "closest_of_those_metals": "In–Si at 2.59 Å, against 2.90 in the perfect film"}, "metals_about_the_emptied_site": "In2Si"}, "end_over_the_start_eV": {"r²SCAN": 0.09, "HSE06": 0.15, "DD-PBE0": 0.15, "HISS": 0.13, "HSE06, relaxed": 0.17}, "barrier_eV": {"r²SCAN": 0.31, "HSE06": 0.36, "DD-PBE0": 0.36, "HISS": 0.36, "HSE06, relaxed": 0.39}, "barrier's_range_across_methods": {"eV": 0.08, "percent_of_their_mean": 23}, "zero-point_change_eV": -0.01, "rates": {"100 °C": {"prefactor_THz": 4.1, "log10_of_the_rate_per_second": {"r²SCAN": 8.5, "HSE06": 7.7, "DD-PBE0": 7.7, "HISS": 7.8, "HSE06, relaxed": 7.4}, "range_in_decades": 1.1}, "250 °C": {"prefactor_THz": 4.5, "log10_of_the_rate_per_second": {"r²SCAN": 9.7, "HSE06": 9.2, "DD-PBE0": 9.1, "HISS": 9.2, "HSE06, relaxed": 8.9}, "range_in_decades": 0.8}, "400 °C": {"prefactor_THz": 4.7, "log10_of_the_rate_per_second": {"r²SCAN": 10.4, "HSE06": 10.0, "DD-PBE0": 9.9, "HISS": 10.0, "HSE06, relaxed": 9.8}, "range_in_decades": 0.6}}}], "notes": ["The search went on past any minimum in which its electrons stayed on the same two metals, or in the same lone pair of a Sn, Sb or Ge, and counted that as its own site."]}], "note_on_the_runs": "A run of rough relaxations has up to four, with the time of all and the steps of the longest.", "run_times": ["rough r²SCAN relaxations of a search, in our DFT code, 8 runs (154 atoms): 135 to 1,368 s each on 4 vCPUs (AMD EPYC, Intel Xeon).", "rough r²SCAN bands, with their saddles and descents, in our DFT code, 49 runs (154 atoms): 183 to 3,619 s each on 4 vCPUs (AMD EPYC, Intel Xeon).", "r²SCAN saddle search and single point, in our DFT code, 5 runs (154 atoms): 187 to 737 s each on 8 vCPUs (AMD EPYC, Intel Xeon).", "single points in HSE06, DD-PBE0, HISS, with the search for lower states, in our DFT code, 8 runs (154 atoms): 35 to 42 s each on one H100.", "HSE06 saddle search and single point, in our DFT code, 4 runs (154 atoms): 27 to 35 s each on one H100.", "r²SCAN relaxation and single point, in our DFT code, 4 runs (154 atoms): 195 to 292 s each on 8 vCPUs (AMD EPYC, Intel Xeon).", "HSE06 relaxation and single point, in our DFT code, 4 runs (154 atoms): 20 to 25 s each on one H100.", "the whole cell's rough r²SCAN force constants, by finite differences, in our DFT code, 6 runs (154 atoms): 128 to 155 s each on one H100."]}